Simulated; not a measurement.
{"material": "Pnma GdAlO₃(001) on P-3m1 BaMg₂As₂(10-11)", "family": "junctions of semiconductors and insulators", "design": {"substrate": "BaMg2As2", "film": "GdAlO3", "fit": 1}, "method": "One abrupt interface between two stoichiometric slabs in vacuum, at 0 K, with the film strained to the substrate. Indices are on the axes of each space group's standard setting. Each crystal was relaxed beforehand in r²SCAN+rVV10 in VASP. The learned potential PET-MAD ranked its faces and endings, and with D3 chose the arrangement, and but for magnetic metals and some other magnets set the film's thinning and inner displacements and each slab's far face, which DFT holds as they are. r²SCAN+rVV10 in our DFT code (PAW, 480 eV, dipole correction) relaxed up to 6 Å on each side of the interface, and the same atoms of each slab alone, for up to three pairs of endings. The values are those of the pair with the highest work of separation less the cost of its two cuts, which is the potential's less what the bare slabs gain in DFT. Band edges are those of the unstrained bulk crystals in HSE06, plus any spin–orbit shift from r²SCAN in VASP, lined up by the atoms' potentials in each slab's middle, and followed to the interface along any field there.", "check_against_measurements": {"summary": "The valence offsets were compared with published measurements on 103 pairs, whatever face was measured, and the conduction offsets on 40, many of them derived from measured gaps. They were 0.91 and 0.93 eV off (root mean square). Half of the valence offsets were within 0.38 eV, but 19 missed by over 1 eV, and the worst by 3.9 eV. Sorted afterwards, those with a face that is said to be made neutral by a partly filled plane, or with a warning of a field, did no better than predicting no change, and those with a gap of over 6 eV were about 1.2 eV off. The work and the dipole are unchecked. About a fifth of the library was added after this comparison: most of its magnets, ordered alloys and semimetals, every crystal of over 24 atoms, and those with Pr, Nd or a noble gas.", "properties": {"valence offset": {"bar": "missed, with a mean error in a change of 0.92 eV, against a bar of 0.35 and 1.76 for predicting no change", "least_change_taken_as_resolved": "0.95 eV"}, "conduction offset": {"bar": "missed, with a mean error in a change of 0.70 eV, against a bar of 0.35 and 1.42 for predicting no change", "least_change_taken_as_resolved": "0.95 eV"}}}, "known_limit": "Where our DFT code holds a lanthanide's 4f shell in the core, it uses pslibrary's PAW files with an added f projector. That projector was set by agreement with VASP, so a repeat in VASP isn't wholly independent.", "warnings": ["The 4f electrons of Gd are held in the core, as for a trivalent atom, by pslibrary's PAW files with an added f projector that was set by agreement with VASP.", "Nothing tests how far the two crystals would react in time, or whether this interface could be grown. Other faces, endings or oxygen contents can give very different values."], "substrate": {"formula": "BaMg2As2", "space_group": "P-3m1", "lattice_lengths_A": [4.468, 4.468, 7.729], "face": "(10-11)", "cells_in_the_ending": 1, "outer_planes_before_relaxing": "Mg, BaAs at 0.9 Å, As at 1.2 Å, Mg at 2.0 Å", "on_the_relaxed_bare_face": "each element's outermost atom lies at a depth of 0.0 Å for Mg, 0.4 Å for As and 0.5 Å for Ba", "hse06_gap_eV": 1.57, "r2scan_rvv10_gap_without_spin_orbit_coupling_eV": 1.4, "spin_orbit_coupling_included": true, "bare_ionisation_energy_eV": 3.91, "bare_electron_affinity_eV": 2.34}, "film": {"formula": "GdAlO3", "space_group": "Pnma", "lattice_lengths_A": [5.278, 7.403, 5.214], "face": "(001)", "cells_in_the_ending": 1, "outer_planes_before_relaxing": "O₂, O at 0.7 Å, Gd₂Al₂ at 1.1 Å, O at 1.5 Å", "on_the_relaxed_bare_face": "each element's outermost atom lies at a depth of 0.0 Å for O, 0.6 Å for Gd and 0.9 Å for Al", "note": "The lattice lengths are the unstrained crystal's, and the bare levels the strained film's.", "hse06_gap_eV": 6.84, "r2scan_rvv10_gap_without_spin_orbit_coupling_eV": 5.81, "spin_orbit_coupling_included": true, "bare_ionisation_energy_eV": 7.19, "bare_electron_affinity_eV": 0.36}, "fit": "2 cells of GdAlO₃(001) on 2 of BaMg₂As₂(10-11), with [110] along [2-1-1-3], in 77.2 Å² and 210 atoms; the film is strained by +3.6% and −4.6% in the plane and +0.8% along its normal", "values": {"valence_offset_eV": -3.21, "conduction_offset_eV": 2.05, "work_of_separation_J_per_m2": 1.02, "shortest_distance_across_A": 1.98, "interface_dipole_eV": 0.07, "alignment": "straddling (type I), with the lower conduction edge in BaMg₂As₂ and the higher valence edge in BaMg₂As₂"}, "standard_errors": {}, "definitions": {"valence_offset_eV": "The film's valence edge less the substrate's.", "conduction_offset_eV": "The film's conduction edge less the substrate's.", "work_of_separation_J_per_m2": "The energy to part the interface into two relaxed slabs, with the film still strained.", "shortest_distance_across_A": "The shortest distance between an atom of the substrate and one of the film.", "interface_dipole_eV": "How far joining raises the film's levels against the substrate's, from where a common vacuum level puts them."}, "search": ["the learned potential PET-MAD, with D3's dispersion, relaxed 64 placings of 2 pairs of endings, and has a work of separation of 1.04 J/m² for this one", "BaMg₂As₂ ends, before relaxing and in one cell of its face, in Mg, BaAs at 0.9 Å, As at 1.2 Å, Mg at 2.0 Å", "GdAlO₃ ends, before relaxing and in one cell of its face, in O₂, O at 0.7 Å, Gd₂Al₂ at 1.1 Å, O at 1.5 Å", "the potential has no spin, and was given Y in place of Gd"], "other_endings": ["in the same DFT with GdAlO₃ ending in O, O at 0.4 Å, O at 1.1 Å, Gd₂Al₂ at 1.5 Å (the cut goes through a plane of O₂, and leaves it partly filled, with O), which ranks 0.11 J/m² behind: valence offset −3.81 eV, conduction offset +1.45 eV, dipole +0.38 eV and work of separation 1.10 J/m², with a bare ionisation energy of 8.10 eV for GdAlO₃ and O–Mg nearest across (its joined cell's furthest atom, of O, moved 0.78 Å; less sure, for an unsettled relaxation)"], "bonding": "shortest distance across 1.98 Å (O–Mg, the film's atom first); contacts within 1.17 times their covalent radii and 0.7 Å of both atoms' shortest: O–Mg 2.6 per nm² at 1.98–2.11 Å, O–Ba 3.9 per nm² at 2.72–3.14 Å, Gd–As 3.9 per nm² at 3.05–3.24 Å, Gd–Ba 1.3 per nm² at 3.56 Å", "structure": {"cell_A": [[2.234, 8.643, 0.0], [-8.936, 0.0, 0.0], [0.0, 0.0, 56.0]], "symbols": "Mg As Ba As Mg Mg As Ba As Mg Mg As Ba As Mg Mg As Ba As Mg Mg As Ba As Mg Mg As Ba As Mg Mg As Ba As Mg Mg As Ba As Mg Mg As Ba As Mg Mg As Ba As Mg Mg As Ba As Mg Mg As Ba As Mg Mg As Ba As Mg Mg As Ba As Mg O O O Gd Al Al Gd O O O O O O Gd Al Al Gd O O O O O O Gd Al Al Gd O O O O O O Gd Al Al Gd O O O O O O Gd Al Al Gd O O O O O O Gd Al Al Gd O O O O O O Gd Al Al Gd O O O O O O Gd Al Al Gd O O O O O O Gd Al Al Gd O O O O O O Gd Al Al Gd O O O O O O Gd Al Al Gd O O O O O O Gd Al Al Gd O O O O O O Gd Al Al Gd O O O O O O Gd Al Al Gd O O O", "substrate_atoms": 70, "positions_from_the_learned_potential_A": [[-4.47, 3.12, 7.28], [-2.23, 4.41, 7.67], [-4.47, 6.92, 7.8], [-4.47, 0.69, 8.14], [-2.24, 1.92, 8.99], [-2.23, 4.85, 10.34], [-4.47, 6.15, 11.1], [-2.24, 8.62, 11.37], [-2.24, 2.46, 11.61], [-4.47, 3.74, 12.36], [-4.47, 6.6, 13.82], [-2.23, 7.89, 14.61], [-2.23, 1.71, 14.82], [-4.47, 4.18, 15.02], [-2.23, 5.48, 15.82], [-2.23, 8.33, 17.28], [-2.23, 0.98, 18.07], [-4.47, 3.45, 18.28], [-2.23, 5.92, 18.48], [-4.47, 7.21, 19.28], [-2.23, 1.42, 20.74], [-4.47, 2.71, 21.53], [-2.23, 5.18, 21.74], [-4.47, 7.65, 21.94], [-4.47, 0.3, 22.74], [-4.47, 3.15, 24.2], [-2.24, 4.41, 24.9], [-4.47, 6.91, 25.22], [-4.52, 0.76, 25.44], [-2.2, 1.95, 26.07], [-2.19, 4.93, 27.46], [-4.39, 6.02, 28.5], [-4.55, 0.08, 28.73], [-2.04, 2.29, 28.62], [-4.09, 3.55, 29.49], [-0.0, 3.12, 7.28], [-6.7, 4.41, 7.67], [-0.0, 6.92, 7.8], [-0.0, 0.69, 8.14], [-6.7, 1.92, 8.99], [-6.7, 4.85, 10.34], [-0.0, 6.15, 11.1], [-6.7, 8.62, 11.37], [-6.7, 2.46, 11.61], [0.0, 3.74, 12.36], [-0.0, 6.6, 13.82], [-6.7, 7.89, 14.61], [-6.7, 1.71, 14.82], [-0.0, 4.18, 15.02], [-6.7, 5.48, 15.82], [-6.7, 8.33, 17.28], [-6.7, 0.98, 18.07], [0.0, 3.45, 18.28], [-6.7, 5.92, 18.48], [0.0, 7.21, 19.28], [-6.7, 1.42, 20.74], [0.0, 2.71, 21.53], [-6.7, 5.18, 21.74], [-0.0, 7.65, 21.94], [0.0, 0.3, 22.74], [-0.0, 3.15, 24.2], [-6.7, 4.44, 25.01], [0.01, 6.92, 25.18], [0.06, 0.73, 25.4], [-6.73, 2.1, 26.27], [-6.71, 4.93, 27.71], [-0.08, 6.3, 28.31], [-6.57, 8.49, 28.78], [-6.72, 2.65, 29.18], [-0.17, 3.94, 29.33], [-3.36, 6.72, 48.72], [-6.03, 4.65, 48.72], [-0.62, 6.19, 48.42], [-5.37, 6.56, 47.81], [-5.19, 3.33, 47.83], [-2.29, 5.57, 47.83], [-4.82, 0.08, 48.2], [-6.77, 8.36, 47.86], [-4.3, 8.47, 46.73], [-4.15, 1.67, 46.73], [-2.55, 6.22, 46.19], [-0.17, 8.07, 46.19], [-5.07, 6.17, 45.66], [-6.08, 1.71, 45.24], [-6.57, 5.19, 45.23], [-3.75, 7.37, 45.23], [-3.67, 4.36, 45.13], [-2.46, 8.56, 44.76], [-4.99, 8.43, 44.11], [1.65, 6.66, 44.12], [-3.33, 6.28, 43.67], [-5.63, 4.51, 43.66], [-0.77, 6.38, 43.01], [-5.34, 6.52, 42.64], [-4.88, 3.05, 42.6], [-2.09, 5.21, 42.6], [-2.18, 8.22, 42.56], [-6.76, 8.36, 42.18], [-4.24, 8.49, 41.47], [-4.11, 1.59, 41.51], [-2.56, 6.33, 41.09], [-0.2, 8.08, 41.06], [-5.08, 6.2, 40.39], [-6.09, 1.74, 40.01], [-6.56, 5.21, 39.97], [-3.76, 7.37, 39.97], [-3.67, 4.36, 39.93], [-2.44, 8.54, 39.55], [-4.96, 8.41, 38.85], [1.6, 6.66, 38.88], [-3.29, 6.25, 38.47], [-5.66, 4.5, 38.43], [-0.77, 6.38, 37.76], [-5.34, 6.52, 37.38], [-4.88, 3.05, 37.34], [-2.09, 5.21, 37.34], [-2.18, 8.22, 37.3], [-6.76, 8.36, 36.92], [-4.21, 8.43, 36.28], [-4.13, 1.58, 36.29], [-2.55, 6.29, 35.79], [-0.24, 8.08, 35.81], [-5.06, 6.14, 35.16], [-6.1, 1.72, 34.84], [-6.55, 5.24, 34.68], [-3.82, 7.37, 34.73], [-3.67, 4.39, 34.71], [-2.47, 8.55, 34.34], [-5.02, 8.47, 33.78], [1.54, 6.72, 33.79], [-3.23, 6.23, 33.06], [-5.54, 4.42, 33.09], [-0.77, 6.46, 32.21], [-4.91, 6.04, 31.47], [-4.68, 2.81, 32.24], [-1.9, 4.98, 32.15], [-2.22, 8.22, 32.25], [1.95, 8.62, 31.46], [-4.25, 8.17, 31.2], [-3.93, 1.48, 31.21], [-0.0, 2.4, 48.72], [-2.68, 0.32, 48.72], [-6.2, 1.87, 48.42], [-2.02, 2.24, 47.81], [0.4, 7.65, 47.83], [-7.88, 1.25, 47.83], [0.76, 4.41, 48.2], [-3.42, 4.04, 47.86], [-0.95, 4.15, 46.73], [1.44, 5.99, 46.73], [-8.14, 1.9, 46.19], [-5.75, 3.75, 46.19], [-1.72, 1.84, 45.66], [-0.49, 6.03, 45.24], [-3.22, 0.87, 45.23], [-0.4, 3.05, 45.23], [-0.32, 0.04, 45.13], [0.89, 4.24, 44.76], [-1.64, 4.11, 44.11], [-3.94, 2.34, 44.12], [0.03, 1.96, 43.67], [-2.28, 0.19, 43.66], [-6.35, 2.06, 43.01], [-1.99, 2.2, 42.64], [0.7, 7.37, 42.6], [-7.67, 0.89, 42.6], [-7.77, 3.9, 42.56], [-3.41, 4.04, 42.18], [-0.89, 4.17, 41.47], [1.48, 5.92, 41.51], [-8.15, 2.0, 41.09], [-5.78, 3.76, 41.06], [-1.73, 1.87, 40.39], [-0.51, 6.06, 40.01], [-3.21, 0.88, 39.97], [-0.41, 3.05, 39.97], [-0.32, 0.04, 39.93], [0.91, 4.22, 39.55], [-1.61, 4.09, 38.85], [-3.98, 2.34, 38.88], [0.06, 1.93, 38.47], [-2.31, 0.18, 38.43], [-6.35, 2.06, 37.76], [-1.99, 2.2, 37.38], [0.7, 7.37, 37.34], [-7.67, 0.89, 37.34], [-7.77, 3.9, 37.3], [-3.41, 4.04, 36.92], [-0.84, 4.14, 36.24], [1.46, 5.9, 36.27], [-8.12, 1.98, 35.8], [-5.82, 3.75, 35.79], [-1.7, 1.86, 35.19], [-0.49, 6.04, 34.81], [-3.18, 0.92, 34.73], [-0.42, 3.05, 34.67], [-0.36, 0.09, 34.72], [0.92, 4.24, 34.22], [-1.64, 4.19, 33.73], [-3.96, 2.35, 33.8], [0.09, 1.94, 33.12], [-2.3, 0.18, 33.16], [-6.31, 1.98, 32.48], [-1.71, 1.83, 31.65], [0.96, 7.16, 32.15], [-7.57, 0.62, 32.2], [-7.6, 3.84, 32.06], [-3.49, 4.09, 31.44], [-0.75, 3.9, 31.23], [-7.08, 5.87, 31.29]], "relaxed_positions_A": [[-4.47, 3.12, 7.28], [-2.23, 4.41, 7.67], [-4.47, 6.92, 7.8], [-4.47, 0.69, 8.14], [-2.24, 1.92, 8.99], [-2.23, 4.85, 10.34], [-4.47, 6.15, 11.1], [-2.24, 8.62, 11.37], [-2.24, 2.46, 11.61], [-4.47, 3.74, 12.36], [-4.47, 6.6, 13.82], [-2.23, 7.89, 14.61], [-2.23, 1.71, 14.82], [-4.47, 4.18, 15.02], [-2.23, 5.48, 15.82], [-2.23, 8.33, 17.28], [-2.23, 0.98, 18.07], [-4.47, 3.45, 18.28], [-2.23, 5.92, 18.48], [-4.47, 7.21, 19.28], [-2.23, 1.42, 20.74], [-4.47, 2.71, 21.53], [-2.23, 5.18, 21.74], [-4.47, 7.65, 21.94], [-4.47, 0.3, 22.74], [-4.47, 3.15, 24.2], [-2.24, 4.42, 24.9], [-4.46, 6.91, 25.21], [-4.51, 0.75, 25.44], [-2.2, 1.95, 26.07], [-2.21, 4.93, 27.46], [-4.39, 6.02, 28.49], [-4.58, 0.11, 28.74], [-2.04, 2.31, 28.61], [-4.08, 3.56, 29.51], [-0.0, 3.12, 7.28], [-6.7, 4.41, 7.67], [-0.0, 6.92, 7.8], [-0.0, 0.69, 8.14], [-6.7, 1.92, 8.99], [-6.7, 4.85, 10.34], [-0.0, 6.15, 11.1], [-6.7, 8.62, 11.37], [-6.7, 2.46, 11.61], [0.0, 3.74, 12.36], [0.0, 6.6, 13.82], [-6.7, 7.89, 14.61], [-6.7, 1.71, 14.82], [0.0, 4.18, 15.02], [-6.7, 5.48, 15.82], [-6.7, 8.33, 17.28], [-6.7, 0.98, 18.07], [0.0, 3.45, 18.28], [-6.7, 5.92, 18.48], [0.0, 7.21, 19.28], [-6.7, 1.42, 20.74], [0.0, 2.71, 21.53], [-6.7, 5.18, 21.74], [0.0, 7.65, 21.94], [0.0, 0.3, 22.74], [0.0, 3.15, 24.2], [-6.71, 4.45, 25.02], [0.01, 6.93, 25.17], [0.06, 0.72, 25.41], [-6.73, 2.1, 26.25], [-6.73, 4.96, 27.72], [-0.11, 6.35, 28.34], [-6.57, 8.51, 28.82], [-6.74, 2.7, 29.19], [-0.19, 3.97, 29.34], [-3.35, 6.72, 48.77], [-6.03, 4.65, 48.77], [-0.62, 6.19, 48.47], [-5.37, 6.56, 47.86], [-5.18, 3.33, 47.88], [-2.29, 5.57, 47.89], [-4.82, 0.09, 48.25], [-6.77, 8.36, 47.92], [-4.3, 8.47, 46.79], [-4.15, 1.67, 46.79], [-2.55, 6.22, 46.24], [-0.16, 8.07, 46.24], [-5.07, 6.17, 45.71], [-6.08, 1.71, 45.3], [-6.57, 5.19, 45.28], [-3.75, 7.37, 45.28], [-3.67, 4.37, 45.19], [-2.46, 8.56, 44.81], [-4.99, 8.43, 44.16], [1.65, 6.66, 44.17], [-3.32, 6.28, 43.73], [-5.63, 4.51, 43.71], [-0.77, 6.38, 43.07], [-5.34, 6.52, 42.69], [-4.88, 3.05, 42.65], [-2.09, 5.21, 42.65], [-2.18, 8.22, 42.61], [-6.76, 8.36, 42.23], [-4.24, 8.49, 41.53], [-4.1, 1.6, 41.56], [-2.56, 6.33, 41.15], [-0.2, 8.08, 41.11], [-5.08, 6.2, 40.44], [-6.09, 1.74, 40.06], [-6.56, 5.21, 40.02], [-3.76, 7.37, 40.02], [-3.67, 4.36, 39.98], [-2.44, 8.54, 39.6], [-4.96, 8.41, 38.9], [1.6, 6.66, 38.93], [-3.29, 6.25, 38.52], [-5.66, 4.5, 38.49], [-0.77, 6.38, 37.81], [-5.34, 6.52, 37.43], [-4.88, 3.05, 37.4], [-2.09, 5.21, 37.4], [-2.18, 8.22, 37.36], [-6.76, 8.36, 36.98], [-4.24, 8.45, 36.3], [-4.13, 1.61, 36.31], [-2.57, 6.3, 35.86], [-0.23, 8.1, 35.88], [-5.07, 6.15, 35.18], [-6.11, 1.74, 34.84], [-6.54, 5.24, 34.72], [-3.81, 7.36, 34.76], [-3.65, 4.36, 34.74], [-2.44, 8.52, 34.41], [-4.97, 8.44, 33.76], [1.56, 6.67, 33.78], [-3.21, 6.21, 33.11], [-5.54, 4.39, 33.14], [-0.77, 6.45, 32.24], [-4.93, 6.07, 31.49], [-4.68, 2.81, 32.24], [-1.91, 4.99, 32.17], [-2.23, 8.24, 32.26], [1.95, 8.63, 31.5], [-4.26, 8.19, 31.17], [-3.94, 1.5, 31.19], [-0.0, 2.4, 48.77], [-2.68, 0.33, 48.77], [-6.2, 1.87, 48.47], [-2.02, 2.24, 47.86], [0.4, 7.65, 47.88], [-7.88, 1.25, 47.89], [0.76, 4.41, 48.25], [-3.42, 4.04, 47.92], [-0.95, 4.15, 46.79], [1.44, 6.0, 46.79], [-8.14, 1.9, 46.24], [-5.75, 3.75, 46.24], [-1.72, 1.85, 45.71], [-0.49, 6.03, 45.3], [-3.22, 0.87, 45.28], [-0.4, 3.05, 45.28], [-0.32, 0.04, 45.19], [0.89, 4.24, 44.81], [-1.64, 4.11, 44.16], [-3.93, 2.34, 44.17], [0.03, 1.96, 43.73], [-2.27, 0.19, 43.71], [-6.35, 2.06, 43.07], [-1.99, 2.2, 42.69], [0.7, 7.37, 42.65], [-7.67, 0.89, 42.65], [-7.77, 3.9, 42.61], [-3.41, 4.04, 42.23], [-0.89, 4.17, 41.53], [1.48, 5.92, 41.56], [-8.15, 2.01, 41.15], [-5.78, 3.76, 41.11], [-1.73, 1.88, 40.44], [-0.51, 6.06, 40.06], [-3.2, 0.89, 40.02], [-0.41, 3.05, 40.02], [-0.31, 0.04, 39.98], [0.91, 4.22, 39.6], [-1.61, 4.09, 38.9], [-3.98, 2.34, 38.93], [0.06, 1.93, 38.52], [-2.3, 0.18, 38.49], [-6.35, 2.06, 37.81], [-1.99, 2.2, 37.43], [0.7, 7.37, 37.4], [-7.67, 0.89, 37.4], [-7.77, 3.9, 37.36], [-3.41, 4.04, 36.98], [-0.87, 4.16, 36.27], [1.45, 5.93, 36.3], [-8.15, 1.99, 35.87], [-5.81, 3.78, 35.86], [-1.71, 1.87, 35.2], [-0.5, 6.06, 34.82], [-3.17, 0.91, 34.76], [-0.41, 3.05, 34.71], [-0.33, 0.06, 34.74], [0.94, 4.22, 34.3], [-1.6, 4.15, 33.72], [-3.94, 2.3, 33.77], [0.13, 1.93, 33.18], [-2.28, 0.13, 33.21], [-6.3, 1.97, 32.47], [-1.73, 1.87, 31.71], [0.95, 7.17, 32.16], [-7.56, 0.62, 32.2], [-7.62, 3.86, 32.09], [-3.5, 4.1, 31.47], [-0.77, 3.93, 31.23], [-7.1, 5.9, 31.27]], "largest_force_eV_per_A": 0.019}, "notes_on_the_results": {"warnings": ["In the slab of GdAlO₃, the elements' potentials have shifted from the bulk's by amounts that differ by 0.25 eV, and their mean places its edges."]}, "run_times": ["structure search with the learned potential PET-MAD and D3 (210 atoms): 1,217 s on 16 vCPUs (AMD EPYC).", "r²SCAN+rVV10 potentials and edges of a bulk crystal in our DFT code (5 atoms): 4 s on 16 vCPUs (AMD EPYC).", "HSE06 band edges of a bulk crystal in our DFT code (5 atoms): 6 s on 16 vCPUs (AMD EPYC).", "r²SCAN+rVV10 potentials and edges of a bulk crystal in our DFT code (20 atoms): 5 s on 16 vCPUs (AMD EPYC).", "HSE06 band edges of a bulk crystal in our DFT code (20 atoms): 28 s on 16 vCPUs (AMD EPYC).", "r²SCAN+rVV10 relaxation of a slab in our DFT code, 6 runs (140 to 210 atoms): 406 to 8,807 s each on 16 vCPUs (Intel Xeon).", "r²SCAN+rVV10 single point of a slab in our DFT code, 2 runs (210 atoms): 789 to 1,144 s each on 60 vCPUs (AMD EPYC, Intel Xeon).", "r²SCAN+rVV10 relaxation of a slab in our DFT code (70 atoms): 105 s on 16 vCPUs (Intel Xeon).", "r²SCAN+rVV10 single point of a slab in our DFT code (70 atoms): 128 s on 16 vCPUs (Intel Xeon).", "r²SCAN+rVV10 single point of a slab in our DFT code, 2 runs (140 atoms): 448 to 462 s each on 16 vCPUs (Intel Xeon)."]}